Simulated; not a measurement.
{"series": "Thermal ALD on Mo₅Si₃(110) from MoH2Cp2", "what_changes": "the co-reactant", "about": "These values are gathered from the members' own records, and the series may have further members that aren't given here. A pair of members is compared in the methods that have both. The methods disagree on it if two put it in opposite orders, each by more than any stated margin, and it's otherwise too close to tell if one is within that margin. Signs are counted likewise. A percentage is null where the mean size is within the margin. Agreement between methods doesn't show that they're right.", "quantities": [{"quantity": "the width of the film's window of self-limited growth up to 400 °C, in K (25 for each temperature in it)", "methods_and_checks": ["Our own mean-field simulations of thermal ALD on one face of the film, every 25 °C from 50 to 650 °C, with rate constants from plane-wave DFT: rev-vdW-DF2's structures and vibrations, and each functional's single points. Doses are 10 Pa of the precursor for 2 s and 100 Pa of each co-reactant for 10 s. optB88-vdW is close kin to rev-vdW-DF2, and RPBE has no dispersion, which can give a molecule a false barrier to landing. The model has only the film's own surface and buries free carbon only where a quantity says so, so it can miss the decomposition that ends a real window. It assumes that by-products never return, so that an uphill cycle can run, that a dose of Si or B limits itself, and that just one layer of a compound film can react in a cycle, and mixes freely. It also assumes that H and a co-reactant's own species don't crowd the precursor's, though in DFT's layers they do. Many windows rest on that, so a note gives rev-vdW-DF2's value with shared crowding where it differs. Each cycle has its own list of steps, whose choice can change a carbon-bearing precursor's growth hundreds of times, and decide whether there is any. A full layer can jam, since a step's products need their whole size in it, which can give a false lack of growth. Growth can be very sensitive to those sizes: making one residue 7% smaller cut one cycle's a hundredfold, and giving fragments that differ only in H their own sizes, in place of one, moved some onsets by over 200 K, in several functionals alike. Growth counts as the film's where it's near its composition, the precursor doesn't go on depositing with its residues, and no one foreign solid stays favoured, with over one atom a nm² of its foreign elements on the face, through all the doses (in unlimited growth, the precursor's) of the last cycle, or of most of the last ones where they swing. One usually is after some dose, so a real film may be impure. Growth doesn't count as self-limited where a longer dose of the precursor, or of a co-reactant with Al or Zn, was found to raise the deposit steeply, to several layers. All four functionals put every checked deposition from a halide, a carbonyl or RuO4 too far uphill, by about half of its enthalpy's mean size, so a lack of growth, or etching, may be false even where they agree. This model missed our pass mark against published processes (70% of each outcome right, and temperatures within 50 K, better than guessing their median and 75% in order). So did an earlier version, whose cases guided its changes. It ran at its own doses, on flat faces, and is fitted to no case, but wasn't built blind to any. Growth counted, self-limited or not, at any temperature that the paper tried, unless one foreign solid stayed favoured. The figures are rev-vdW-DF2's. Its new cases are too few for a pass. Of 6 processes that grew the metal, it grew it in 3, but all of those are just old cases with one more dose. In 6 that grew an oxide or a nitride, it grew no metal, but nothing else either. For 7 precursors, its temperatures of decomposition were a mean 219 K from the published ones (42% of the absolute temperature; +162 K with its sign), or 120 K (23%; +40 K) if their carbon can become graphite, against 85 K for guessing their median. Many of the published ones are only upper bounds, and one is disputed. On the old cases, which are no test of the changes, it grew the metal in 19 of the 24 that did (RPBE in 4, and rev-vdW-DF2 in 2 if every adsorbate crowds every other), and wrongly in 3 of the 11 that didn't. It was off by 78 K (16%; +58 K) in 18 lowest reported temperatures of growth, against 47 K for guessing, and by 267 K (50%; +255 K) in 8 of decomposition, or 126 K (24%; +37 K) with graphite, against 86 K. Temperatures outside 50 to 650 °C count as those ends, and without graphite 9 of the 15 precursors didn't decompose below 650 °C. Most of the processes that grew the metal burn the ligands of Ru, Rh or Ir, and none confirms the model's growth from a chloride, or of a silicide or an aluminide. The model also missed our pass mark on published processes for Co, Cu, Ni, Pt, W and four nitrides, with no silicide or aluminide among them. They were listed beforehand, but the model was then changed after runs on closely related cycles, and a few weren't calculated. In rev-vdW-DF2 it grew the metal in 13 of 15 that did (7 if every adsorbate crowds every other, and 4 in RPBE), though two of those were only a Cu precursor's own decomposition. The count stayed at 13 until more of nitrogen's steps were added, which made it 14, but that came after these results had been seen, so the gain is no test. It grew the metal in just 2 of 12 more that had been set aside as poorer tests. It grew a conducting nitride in 2 of 10 that did, and only from 450 °C. Of 28 that gave an oxide, another nitride or nothing, it wrongly grew the conductor in 11 (4 with that crowding), and nothing in 14. With O₂ or O₃ as the only co-reactant, all 12 processes of Co, Cu, Ni and W really gave oxides, but it gave the metal in 7. It was off by a mean 122 K (23% of the absolute temperature; +89 K with its sign) in 11 lowest reported temperatures of growth, most of all on the nitrides, against 79 K for guessing their median. In 11 temperatures of decomposition, many only bounds and none on Cu or Ni, it was off by 264 K (51%; +264 K), or 135 K (26%; +84 K) with graphite, against 66 K. Those figures count as 650 °C the 2 that didn't grow below that, and the 7 that didn't decompose (1 with graphite)."], "members": [{"member": "Si2Cl6 and then H2", "note": "The precursor's carbon has no sink in the model's main runs, so any that stays shuts the face, and limits the growth by assumption. A lack of deposition by the precursor alone, or a window's upper end, is therefore no sign that it's stable. In the other limit, if its carbon can also become graphite with no barrier, which may be too easy, the precursor alone first goes on depositing at 625 °C in rev-vdW-DF2. Only bare C atoms and chains become graphite, so any other fragments can jam the face, and delay that by over 100 K.", "rev-vdW-DF2": 0.0, "r²SCAN+rVV10": 0.0, "optB88-vdW": 0.0, "RPBE": 0.0}, {"member": "Si2H6", "note": "The precursor's carbon has no sink in the model's main runs, so any that stays shuts the face, and limits the growth by assumption. A lack of deposition by the precursor alone, or a window's upper end, is therefore no sign that it's stable. In the other limit, if its carbon can also become graphite with no barrier, which may be too easy, the precursor alone first goes on depositing at 625 °C in rev-vdW-DF2. Only bare C atoms and chains become graphite, so any other fragments can jam the face, and delay that by over 100 K.", "rev-vdW-DF2": 0.0, "r²SCAN+rVV10": 0.0, "optB88-vdW": 0.0, "RPBE": 0.0}, {"member": "Si3H8", "note": "The precursor's carbon has no sink in the model's main runs, so any that stays shuts the face, and limits the growth by assumption. A lack of deposition by the precursor alone, or a window's upper end, is therefore no sign that it's stable. In the other limit, if its carbon can also become graphite with no barrier, which may be too easy, the precursor alone first goes on depositing at 625 °C in rev-vdW-DF2. Only bare C atoms and chains become graphite, so any other fragments can jam the face, and delay that by over 100 K.", "rev-vdW-DF2": 0.0, "r²SCAN+rVV10": 0.0, "optB88-vdW": 0.0, "RPBE": 0.0}, {"member": "SiCl4 and then H2", "note": "The precursor's carbon has no sink in the model's main runs, so any that stays shuts the face, and limits the growth by assumption. A lack of deposition by the precursor alone, or a window's upper end, is therefore no sign that it's stable. In the other limit, if its carbon can also become graphite with no barrier, which may be too easy, the precursor alone first goes on depositing at 625 °C in rev-vdW-DF2. Only bare C atoms and chains become graphite, so any other fragments can jam the face, and delay that by over 100 K. ", "rev-vdW-DF2": 0.0, "r²SCAN+rVV10": 0.0, "optB88-vdW": 0.0, "RPBE": 0.0}, {"member": "SiH2Cl2", "note": "The precursor's carbon has no sink in the model's main runs, so any that stays shuts the face, and limits the growth by assumption. A lack of deposition by the precursor alone, or a window's upper end, is therefore no sign that it's stable. In the other limit, if its carbon can also become graphite with no barrier, which may be too easy, the precursor alone first goes on depositing at 625 °C in rev-vdW-DF2. Only bare C atoms and chains become graphite, so any other fragments can jam the face, and delay that by over 100 K. ", "rev-vdW-DF2": 0.0, "r²SCAN+rVV10": 0.0, "optB88-vdW": 0.0, "RPBE": 0.0}, {"member": "SiH2I2", "note": "The precursor's carbon has no sink in the model's main runs, so any that stays shuts the face, and limits the growth by assumption. A lack of deposition by the precursor alone, or a window's upper end, is therefore no sign that it's stable. In the other limit, if its carbon can also become graphite with no barrier, which may be too easy, the precursor alone first goes on depositing at 625 °C in rev-vdW-DF2. Only bare C atoms and chains become graphite, so any other fragments can jam the face, and delay that by over 100 K. ", "rev-vdW-DF2": 0.0, "r²SCAN+rVV10": 0.0, "optB88-vdW": 0.0, "RPBE": 0.0}, {"member": "SiH3CH3", "note": "The precursor's carbon has no sink in the model's main runs, so any that stays shuts the face, and limits the growth by assumption. A lack of deposition by the precursor alone, or a window's upper end, is therefore no sign that it's stable. In the other limit, if its carbon can also become graphite with no barrier, which may be too easy, the precursor alone first goes on depositing at 625 °C in rev-vdW-DF2. Only bare C atoms and chains become graphite, so any other fragments can jam the face, and delay that by over 100 K.", "rev-vdW-DF2": 0.0, "r²SCAN+rVV10": 0.0, "optB88-vdW": 0.0, "RPBE": 0.0}, {"member": "SiH3Cl", "note": "The precursor's carbon has no sink in the model's main runs, so any that stays shuts the face, and limits the growth by assumption. A lack of deposition by the precursor alone, or a window's upper end, is therefore no sign that it's stable. In the other limit, if its carbon can also become graphite with no barrier, which may be too easy, the precursor alone first goes on depositing at 625 °C in rev-vdW-DF2. Only bare C atoms and chains become graphite, so any other fragments can jam the face, and delay that by over 100 K.", "rev-vdW-DF2": 0.0, "r²SCAN+rVV10": 0.0, "optB88-vdW": 0.0, "RPBE": 0.0}, {"member": "SiH3N(CH3)2", "note": "The precursor's carbon has no sink in the model's main runs, so any that stays shuts the face, and limits the growth by assumption. A lack of deposition by the precursor alone, or a window's upper end, is therefore no sign that it's stable. In the other limit, if its carbon can also become graphite with no barrier, which may be too easy, the precursor alone first goes on depositing at 625 °C in rev-vdW-DF2. Only bare C atoms and chains become graphite, so any other fragments can jam the face, and delay that by over 100 K.", "rev-vdW-DF2": 0.0, "r²SCAN+rVV10": 0.0, "optB88-vdW": 0.0, "RPBE": 0.0}, {"member": "SiH4", "note": "The precursor's carbon has no sink in the model's main runs, so any that stays shuts the face, and limits the growth by assumption. A lack of deposition by the precursor alone, or a window's upper end, is therefore no sign that it's stable. In the other limit, if its carbon can also become graphite with no barrier, which may be too easy, the precursor alone first goes on depositing at 625 °C in rev-vdW-DF2. Only bare C atoms and chains become graphite, so any other fragments can jam the face, and delay that by over 100 K.", "rev-vdW-DF2": 0.0, "r²SCAN+rVV10": 0.0, "optB88-vdW": 0.0, "RPBE": 0.0}, {"member": "SiH4 and then H2", "note": "The precursor's carbon has no sink in the model's main runs, so any that stays shuts the face, and limits the growth by assumption. A lack of deposition by the precursor alone, or a window's upper end, is therefore no sign that it's stable. In the other limit, if its carbon can also become graphite with no barrier, which may be too easy, the precursor alone first goes on depositing at 625 °C in rev-vdW-DF2. Only bare C atoms and chains become graphite, so any other fragments can jam the face, and delay that by over 100 K.", "rev-vdW-DF2": 0.0, "r²SCAN+rVV10": 0.0, "optB88-vdW": 0.0, "RPBE": 0.0}, {"member": "SiHCl3 and then H2", "note": "The precursor's carbon has no sink in the model's main runs, so any that stays shuts the face, and limits the growth by assumption. A lack of deposition by the precursor alone, or a window's upper end, is therefore no sign that it's stable. In the other limit, if its carbon can also become graphite with no barrier, which may be too easy, the precursor alone first goes on depositing at 625 °C in rev-vdW-DF2. Only bare C atoms and chains become graphite, so any other fragments can jam the face, and delay that by over 100 K. ", "rev-vdW-DF2": 0.0, "r²SCAN+rVV10": 0.0, "optB88-vdW": 0.0, "RPBE": 0.0}], "agreement": {"margin": 25.0, "all methods but RPBE": {"on_each_member's_sign": {"agree": 0, "disagree": 0, "too_close_to_tell": 12}, "on_each_pair's_order": {"agree": 0, "disagree": 0, "too_close_to_tell": 66}}, "all methods": {"on_each_member's_sign": {"agree": 0, "disagree": 0, "too_close_to_tell": 12}, "on_each_pair's_order": {"agree": 0, "disagree": 0, "too_close_to_tell": 66}}, "r²SCAN+rVV10 against rev-vdW-DF2": {"on_each_member's_sign": {"agree": 0, "disagree": 0, "too_close_to_tell": 12}, "on_each_pair's_order": {"agree": 0, "disagree": 0, "too_close_to_tell": 66}, "mean_difference": 0.0, "mean_absolute_difference_as_percent_of_the_mean_size": null, "mean_absolute_difference_in_changes_between_members_as_percent_of_their_mean_size": null}, "optB88-vdW against rev-vdW-DF2": {"on_each_member's_sign": {"agree": 0, "disagree": 0, "too_close_to_tell": 12}, "on_each_pair's_order": {"agree": 0, "disagree": 0, "too_close_to_tell": 66}, "mean_difference": 0.0, "mean_absolute_difference_as_percent_of_the_mean_size": null, "mean_absolute_difference_in_changes_between_members_as_percent_of_their_mean_size": null}, "RPBE against rev-vdW-DF2": {"on_each_member's_sign": {"agree": 0, "disagree": 0, "too_close_to_tell": 12}, "on_each_pair's_order": {"agree": 0, "disagree": 0, "too_close_to_tell": 66}, "mean_difference": 0.0, "mean_absolute_difference_as_percent_of_the_mean_size": null, "mean_absolute_difference_in_changes_between_members_as_percent_of_their_mean_size": null}}}]}